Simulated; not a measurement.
{"series": "O replaced by 2 X (5.0 per nm², or 3/2 for each (1×1) cell of the unreconstructed face (a tetragonal cell, with twice the cubic one's area)), on bare tetragonal SrTiO₃(001), SrO-ended", "what_changes": "the halogen X", "about": "These values are gathered from the members' own records, and the series may have further members that aren't given here. A pair of members is compared in the methods that have both. The methods disagree on it if two put it in opposite orders, each by more than any stated margin, and it's otherwise too close to tell if one is within that margin. Signs are counted likewise. A percentage is null where the mean size is within the margin. Agreement between methods doesn't show that they're right.", "quantities": [{"quantity": "the mean energy of O(surface) + 2 HX(g) → 2 X(surface) + H₂O(g), in eV", "methods_and_checks": ["r²SCAN+rVV10, on the lowest structures that a search on learned potentials and DFT's relaxations found. A mean or a change counts from the starting surface. RPBE, rev-vdW-DF2 and HSE06 are single points on the r²SCAN+rVV10 structures and lattice, and of those only rev-vdW-DF2 has dispersion. The cell keeps the untreated lattice, so a modified layer can be strained. Energies have no zero-point, thermal or spin–orbit terms, and none is a barrier. These values haven't been checked against measurements."], "members": [{"member": "F", "note": "Back bonds broken in the cell, besides those of the atoms that were exchanged: 13. Added atoms that lie beneath a neighbour: 6. Atoms other than H, N, O, S and halogens that lie over 1.2 Å from the starting places that they best match: 4 Sr (up to 2.4 Å).", "r²SCAN+rVV10": -2.67, "RPBE": -2.52, "rev-vdW-DF2": -2.51, "HSE06": -2.59}, {"member": "Cl", "note": "Back bonds broken in the cell, besides those of the atoms that were exchanged: 14. Added atoms that lie beneath a neighbour: 4. Atoms other than H, N, O, S and halogens that lie over 1.2 Å from the starting places that they best match: 3 Sr (up to 5.1 Å; 3 lifted by over 1.5 Å, and at most 3.8).", "r²SCAN+rVV10": -2.52, "RPBE": -2.18, "rev-vdW-DF2": -2.33, "HSE06": -2.43}, {"member": "Br", "note": "Back bonds broken in the cell, besides those of the atoms that were exchanged: 16. Added atoms that lie beneath a neighbour: 6. Atoms other than H, N, O, S and halogens that lie over 1.2 Å from the starting places that they best match: 4 Sr (up to 5.2 Å; 4 lifted by over 1.5 Å, and at most 4.0). New bonds among the surface's own atoms: 2 Sr–O.", "r²SCAN+rVV10": -2.5, "RPBE": -2.1, "rev-vdW-DF2": -2.26, "HSE06": -2.39}], "agreement": {"margin": 0.03, "all methods": {"on_each_member's_sign": {"agree": 3, "disagree": 0}, "on_each_pair's_order": {"agree": 2, "disagree": 0, "too_close_to_tell": 1}}, "RPBE against r²SCAN+rVV10": {"on_each_member's_sign": {"agree": 3, "disagree": 0}, "on_each_pair's_order": {"agree": 2, "disagree": 0, "too_close_to_tell": 1}, "mean_difference": 0.297, "mean_absolute_difference_as_percent_of_the_mean_size": 11.6, "mean_absolute_difference_in_changes_between_members_as_percent_of_their_mean_size": 147.1}, "rev-vdW-DF2 against r²SCAN+rVV10": {"on_each_member's_sign": {"agree": 3, "disagree": 0}, "on_each_pair's_order": {"agree": 2, "disagree": 0, "too_close_to_tell": 1}, "mean_difference": 0.197, "mean_absolute_difference_as_percent_of_the_mean_size": 7.7, "mean_absolute_difference_in_changes_between_members_as_percent_of_their_mean_size": 47.1}, "HSE06 against r²SCAN+rVV10": {"on_each_member's_sign": {"agree": 3, "disagree": 0}, "on_each_pair's_order": {"agree": 2, "disagree": 0, "too_close_to_tell": 1}, "mean_difference": 0.0933, "mean_absolute_difference_as_percent_of_the_mean_size": 3.6, "mean_absolute_difference_in_changes_between_members_as_percent_of_their_mean_size": 17.6}}}, {"quantity": "the rise of the vacuum level over the slab's inside, in eV", "methods_and_checks": ["r²SCAN+rVV10, on the lowest structures that a search on learned potentials and DFT's relaxations found. A mean or a change counts from the starting surface. RPBE, rev-vdW-DF2 and HSE06 are single points on the r²SCAN+rVV10 structures and lattice, and of those only rev-vdW-DF2 has dispersion. The cell keeps the untreated lattice, so a modified layer can be strained. Energies have no zero-point, thermal or spin–orbit terms, and none is a barrier. These values haven't been checked against measurements. A rebuilt layer's shift of levels depends on the structure that its search ended in, which all the methods share. In 76 such layers a second search moved it by a mean 22% (0.24 eV) in r²SCAN+rVV10, and by up to 2 eV, with a change of sign. It moved 78 plain overlayers' shifts by a mean 4%, and seven of those by 0.05 to 0.5 eV."], "members": [{"member": "F", "r²SCAN+rVV10": 2.04, "RPBE": 1.98, "rev-vdW-DF2": 1.93, "HSE06": 2.09}, {"member": "Cl", "r²SCAN+rVV10": 3.44, "RPBE": 3.37, "rev-vdW-DF2": 3.26, "HSE06": 3.49}, {"member": "Br", "r²SCAN+rVV10": 2.27, "RPBE": 2.25, "rev-vdW-DF2": 2.14, "HSE06": 2.29}], "agreement": {"margin": 0.03, "all methods": {"on_each_member's_sign": {"agree": 3, "disagree": 0}, "on_each_pair's_order": {"agree": 3, "disagree": 0}}, "RPBE against r²SCAN+rVV10": {"on_each_member's_sign": {"agree": 3, "disagree": 0}, "on_each_pair's_order": {"agree": 3, "disagree": 0}, "mean_difference": -0.05, "mean_absolute_difference_as_percent_of_the_mean_size": 1.9, "mean_absolute_difference_in_changes_between_members_as_percent_of_their_mean_size": 3.6}, "rev-vdW-DF2 against r²SCAN+rVV10": {"on_each_member's_sign": {"agree": 3, "disagree": 0}, "on_each_pair's_order": {"agree": 3, "disagree": 0}, "mean_difference": -0.14, "mean_absolute_difference_as_percent_of_the_mean_size": 5.4, "mean_absolute_difference_in_changes_between_members_as_percent_of_their_mean_size": 5.0}, "HSE06 against r²SCAN+rVV10": {"on_each_member's_sign": {"agree": 3, "disagree": 0}, "on_each_pair's_order": {"agree": 3, "disagree": 0}, "mean_difference": 0.04, "mean_absolute_difference_as_percent_of_the_mean_size": 1.5, "mean_absolute_difference_in_changes_between_members_as_percent_of_their_mean_size": 2.1}}}, {"quantity": "the energy to take off SrX₂(g), in eV", "methods_and_checks": ["r²SCAN+rVV10. Each value is one local removal from the lowest structure that a search found, with ligands from within 5 Å. What stays behind was only relaxed, so a value is an upper bound, and can jump by several eV between members with the atom that was within reach and how well its hole heals. All the methods share those structures, so their agreement doesn't make such a jump a trend in etching. None has been checked against a measurement. RPBE, rev-vdW-DF2 and HSE06 are single points on the r²SCAN+rVV10 structures and lattice, and of those only rev-vdW-DF2 has dispersion. The cell keeps the untreated lattice, so a modified layer can be strained. Energies have no zero-point, thermal or spin–orbit terms, and none is a barrier."], "members": [{"member": "F", "note": "Bonds cut: 8 Sr–F. It had 2 of its 2 ligands already.", "r²SCAN+rVV10": 5.25, "RPBE": 3.48, "rev-vdW-DF2": 4.68, "HSE06": 4.4}, {"member": "Cl", "note": "Bonds cut: 5 Sr–Cl. It had 2 of its 2 ligands already.", "r²SCAN+rVV10": 3.28, "RPBE": 1.95, "rev-vdW-DF2": 3.03, "HSE06": 2.54}, {"member": "Br", "note": "Bonds cut: 7 Sr–Br. It had 2 of its 2 ligands already.", "r²SCAN+rVV10": 3.4, "RPBE": 1.75, "rev-vdW-DF2": 3.1, "HSE06": 2.57}], "agreement": {"margin": 0.03, "all methods": {"on_each_member's_sign": {"agree": 3, "disagree": 0}, "on_each_pair's_order": {"agree": 2, "disagree": 1}}, "RPBE against r²SCAN+rVV10": {"on_each_member's_sign": {"agree": 3, "disagree": 0}, "on_each_pair's_order": {"agree": 2, "disagree": 1}, "mean_difference": -1.58, "mean_absolute_difference_as_percent_of_the_mean_size": 39.8, "mean_absolute_difference_in_changes_between_members_as_percent_of_their_mean_size": 22.3}, "rev-vdW-DF2 against r²SCAN+rVV10": {"on_each_member's_sign": {"agree": 3, "disagree": 0}, "on_each_pair's_order": {"agree": 3, "disagree": 0}, "mean_difference": -0.373, "mean_absolute_difference_as_percent_of_the_mean_size": 9.4, "mean_absolute_difference_in_changes_between_members_as_percent_of_their_mean_size": 16.2}, "HSE06 against r²SCAN+rVV10": {"on_each_member's_sign": {"agree": 3, "disagree": 0}, "on_each_pair's_order": {"agree": 2, "disagree": 0, "too_close_to_tell": 1}, "mean_difference": -0.807, "mean_absolute_difference_as_percent_of_the_mean_size": 20.3, "mean_absolute_difference_in_changes_between_members_as_percent_of_their_mean_size": 5.6}}}, {"quantity": "the energy to take off TiX₄(g), in eV", "methods_and_checks": ["r²SCAN+rVV10. Each value is one local removal from the lowest structure that a search found, with ligands from within 5 Å. What stays behind was only relaxed, so a value is an upper bound, and can jump by several eV between members with the atom that was within reach and how well its hole heals. All the methods share those structures, so their agreement doesn't make such a jump a trend in etching. None has been checked against a measurement. RPBE, rev-vdW-DF2 and HSE06 are single points on the r²SCAN+rVV10 structures and lattice, and of those only rev-vdW-DF2 has dispersion. The cell keeps the untreated lattice, so a modified layer can be strained. Energies have no zero-point, thermal or spin–orbit terms, and none is a barrier."], "members": [{"member": "F", "note": "Bonds cut: 5 Ti–O, 2 Ti–F and 12 Sr–F. It had 1 of its 4 ligands, but by the net change it left 1 of those behind, and took 4 from other atoms.", "r²SCAN+rVV10": 7.55, "RPBE": 5.14, "rev-vdW-DF2": 6.75, "HSE06": 6.5}, {"member": "Cl", "note": "Bonds cut: 5 Ti–O, 2 Ti–Cl and 10 Sr–Cl. It had 1 of its 4 ligands, but by the net change it left 1 of those behind, and took 4 from other atoms.", "r²SCAN+rVV10": 7.76, "RPBE": 4.32, "rev-vdW-DF2": 6.9, "HSE06": 6.27}, {"member": "Br", "note": "Bonds cut: 5 Ti–O, 3 Ti–Br and 12 Sr–Br. It had 1 of its 4 ligands, but by the net change it left 1 of those behind, and took 4 from other atoms.", "r²SCAN+rVV10": 7.26, "RPBE": 4.22, "rev-vdW-DF2": 6.4, "HSE06": 5.94}], "agreement": {"margin": 0.03, "all methods": {"on_each_member's_sign": {"agree": 3, "disagree": 0}, "on_each_pair's_order": {"agree": 2, "disagree": 1}}, "RPBE against r²SCAN+rVV10": {"on_each_member's_sign": {"agree": 3, "disagree": 0}, "on_each_pair's_order": {"agree": 2, "disagree": 1}, "mean_difference": -2.96, "mean_absolute_difference_as_percent_of_the_mean_size": 39.4, "mean_absolute_difference_in_changes_between_members_as_percent_of_their_mean_size": 206.0}, "rev-vdW-DF2 against r²SCAN+rVV10": {"on_each_member's_sign": {"agree": 3, "disagree": 0}, "on_each_pair's_order": {"agree": 3, "disagree": 0}, "mean_difference": -0.84, "mean_absolute_difference_as_percent_of_the_mean_size": 11.2, "mean_absolute_difference_in_changes_between_members_as_percent_of_their_mean_size": 12.0}, "HSE06 against r²SCAN+rVV10": {"on_each_member's_sign": {"agree": 3, "disagree": 0}, "on_each_pair's_order": {"agree": 2, "disagree": 1}, "mean_difference": -1.29, "mean_absolute_difference_as_percent_of_the_mean_size": 17.1, "mean_absolute_difference_in_changes_between_members_as_percent_of_their_mean_size": 88.0}}}]}